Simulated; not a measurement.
{"formula": "LaNb6Sn6", "space_group": "P6/mmm", "property": "plasma frequency and Fermi velocity", "method": {"name": "r²SCAN", "program": "The DFT code and BoltzTraP2 26.3.1", "known_error": "In our tests on 28 metals, its plasma frequencies missed the measured ones by 13% in the median and were mostly too high, most of all in the magnets Fe and FeSn, at 1.7 and 2.6 times the measured."}, "notes": ["BoltzTraP2 interpolated the bands from 960 irreducible k-points. The sums over the Fermi surface are at 300 K, without spin–orbit coupling. The plasma frequency is Drude's, unscreened. All electrons are taken to have one mean free path λ, which isn't calculated. Correlations that make electrons heavier are left out."], "values": {"plasma_frequency_eV": 2.25, "rms_fermi_velocity_1e5_m_per_s": 4.48, "resistivity_times_mean_free_path_1e-16_ohm_m2": 45.0, "lowest_plasma_frequency_eV": 1.39, "highest_plasma_frequency_eV": 2.58, "resistivity_times_mean_free_path_along_best_axis_1e-16_ohm_m2": 34.8, "resistivity_times_mean_free_path_along_worst_axis_1e-16_ohm_m2": 108}, "structure": {"cell": {"a": 5.822, "c": 9.64}, "sites": [["La", "1a", 0, 0, 0], ["Nb", "6i", 0.5, 0, 0.251], ["Sn", "2c", "1/3", "2/3", 0], ["Sn", "2d", "1/3", "2/3", 0.5], ["Sn", "2e", 0, 0, 0.3338]], "relaxed_in": "r²SCAN", "starting_structure": "a guess, made by putting other elements into another crystal's structure, and relaxing or resizing it with learned potentials"}, "ground_state": {"method": "r²SCAN", "program": "dft", "energy_above_hull_meV_per_atom": 0, "magnetic_order": "none"}, "notes_on_the_results": {"notes": ["The plasma frequency is 2.58 eV in the ab plane and 1.39 along c, with a root mean square of 2.25. On their own k-mesh, these sums have 0.21 states per eV and atom at the Fermi level.", "The resistivity times λ is 34.8 × 10⁻¹⁶ Ω m² in the ab plane and 108 along c, with a harmonic mean of 45.0."]}, "run_times": {"this_property": ["r²SCAN single point with band energies (13 atoms, 196 k-points, bands at 30 k-points): 20 s on 4 vCPUs (AMD EPYC).", "r²SCAN single point with band energies, 8 runs (13 atoms, 196 k-points): from 12 s (bands at 64 k-points) to 46 s (bands at 960 k-points) on 16 vCPUs (AMD EPYC), summing to 3.5 min.", "BoltzTraP2, band interpolation and Boltzmann transport, 5 runs (13 atoms): from 3 s (7 bands, 30 irreducible k-points) to 10 s (8 bands, 960 irreducible k-points) on 4 vCPUs (Intel Xeon), summing to 23 s.", "Together these used 58 vCPU-minutes."]}}